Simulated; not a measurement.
{"material": "Pbcn W₂C(010) on P6₃mc ZnO(10-10)", "family": "metals on semiconductors and insulators", "design": {"substrate": "ZnO", "film": "W2C", "fit": 1}, "method": "One abrupt interface between two stoichiometric slabs in vacuum, at 0 K, with the film strained to the substrate. Indices are on the axes of each space group's standard setting. Each crystal was relaxed beforehand in r²SCAN+rVV10 in VASP. The learned potential PET-MAD ranked its faces and endings, and with D3 chose the arrangement, and but for magnetic metals and some other magnets set the film's thinning and inner displacements and each slab's far face, which DFT holds as they are. r²SCAN+rVV10 in our DFT code (PAW, 480 eV, dipole correction) relaxed up to 6 Å on each side of the interface, and the same atoms of each slab alone, for up to three pairs of endings. The values are those of the pair with the highest work of separation less the cost of its two cuts, which is the potential's less what the bare slabs gain in DFT. Band edges are those of the unstrained bulk crystals in HSE06, plus any spin–orbit shift from r²SCAN in VASP, lined up by the atoms' potentials in each slab's middle, and followed to the interface along any field there.", "check_against_measurements": {"summary": "The barriers were compared with published measurements on 249 pairs, whatever face was measured and with a pair's two barriers related by its measured gap, and were 0.45 eV off for electrons and 0.53 for holes (root mean square), with the largest misses on wide gaps. Their differences between two substrates under one metal beat predicting none, though for electrons only narrowly without the gaps of over 5 eV, but those between two metals on one substrate didn't: they were 0.44 eV off against 0.38, though 70% of those measured at 0.2 eV or more had the right sign. The works were compared with those of 62 pairs, mostly from liquid drops on ceramics or glass and then raised by 28% (the median by which the solid metals' calculated surface energies exceed their liquids' measured surface tensions), and were 0.76 J/m² too high on average, most of all on nitrides, SiC and diamond, and their differences were worse than predicting none (1.04 against 0.54 J/m²). The dipole is unchecked. Where two metals' barriers were calculated to differ by 0.65 eV or more, the measured difference was typically a third of that, so a ranking of metals is the calculation's, and may not hold in real contacts. The 25 electron barriers that were calculated at 0.6 eV or less, with 1.5 eV or more for holes, were 0.5 eV too low on average. About a fifth of the library was added after this comparison: most of its magnets, ordered alloys and semimetals, every crystal of over 24 atoms, and those with Pr, Nd or a noble gas. Eleven electron barriers with those metals, seven of them Cr's, were then 0.77 eV off, or 0.43 without Cr on BN, which was 2.2 eV too low. Three more were stopped unfinished.", "properties": {"electron barrier": {"bar": "missed, with an error in a change of substrate of 0.63 eV, against a bar of 0.40 and 1.31 for predicting no change", "least_change_taken_as_resolved": "0.65 eV"}, "hole barrier": {"bar": "missed, with an error in a change of substrate of 0.80 eV, against a bar of 0.40 and 1.71 for predicting no change", "least_change_taken_as_resolved": "0.8 eV"}}, "failed": {"a barrier's change between two metals on one substrate": "an error of 0.44 eV, against a bar of 0.40 and 0.38 for predicting no change", "work of separation": "an error in a change of 1.04 J/m², against a bar of 0.45 and 0.54 for predicting no change"}}, "known_limit": "Against measurements of liquid metals on crystals with a gap, this method's works of separation did worse than predicting no change. They are those of ideal, clean faces, and can be many times the measured ones, above all on diamond, SiC and nitrides.", "warnings": ["Nothing tests how far the two crystals would react in time, or whether this interface could be grown. Other faces, endings or oxygen contents can give very different values."], "caution": "Some of these results are doubtful; see the notes after them.", "substrate": {"formula": "ZnO", "space_group": "P6_3mc", "lattice_lengths_A": [3.232, 3.232, 5.202], "face": "(10-10)", "cells_in_the_ending": 1, "outer_planes_before_relaxing": "ZnO, ZnO at 0.9 Å, ZnO at 2.8 Å", "on_the_relaxed_bare_face": "each element's outermost atom lies at a depth of 0.0 Å for O and 0.3 Å for Zn", "hse06_gap_eV": 2.52, "r2scan_rvv10_gap_without_spin_orbit_coupling_eV": 1.19, "spin_orbit_coupling_included": true, "bare_ionisation_energy_eV": 7.07, "bare_electron_affinity_eV": 4.55}, "film": {"formula": "W2C", "space_group": "Pbcn", "lattice_lengths_A": [4.705, 6.063, 5.194], "face": "(010)", "cells_in_the_ending": 1, "outer_planes_before_relaxing": "W₂C, W₂C at 1.6 Å", "on_the_relaxed_bare_face": "each element's outermost atom lies at a depth of 0.0 Å for C and 0.3 Å for W", "note": "The lattice lengths are the unstrained crystal's, and the bare levels the strained film's.", "bare_work_function_eV": 4.66}, "fit": "2 cells of W₂C(010) on 3 of ZnO(10-10), with [001] along [0001], in 50.4 Å² and 144 atoms; the film is strained by +3.0% and +0.1% in the plane and −1.8% along its normal", "values": {"electron_barrier_eV": -0.13, "hole_barrier_eV": 2.66, "work_of_separation_J_per_m2": 2.76, "shortest_distance_across_A": 1.97, "interface_dipole_eV": 0.25}, "standard_errors": {"work_of_separation_J_per_m2": 0.17, "electron_barrier_eV": 0.2, "hole_barrier_eV": 0.2, "interface_dipole_eV": 0.23, "shortest_distance_across_A": 0.04}, "definitions": {"electron_barrier_eV": "The substrate's conduction edge less the Fermi level.", "hole_barrier_eV": "The Fermi level less the substrate's valence edge.", "work_of_separation_J_per_m2": "The energy to part the interface into two relaxed slabs, with the film still strained.", "shortest_distance_across_A": "The shortest distance between an atom of the substrate and one of the film.", "interface_dipole_eV": "How far joining raises the film's levels against the substrate's, from where a common vacuum level puts them.", "standard_errors": "Rough allowances for tied endings, a field in a slab, charge in r²SCAN's bands or a semimetal's gap on the k-mesh. They aren't statistical, and leave out the method's own error."}, "search": ["the learned potential PET-MAD, with D3's dispersion, relaxed 32 placings of 2 pairs of endings, and has a work of separation of 2.67 J/m² for this one", "ZnO ends, before relaxing and in one cell of its face, in ZnO, ZnO at 0.9 Å, ZnO at 2.8 Å", "W₂C ends, before relaxing and in one cell of its face, in W₂C, W₂C at 1.6 Å"], "other_endings": ["in the same DFT with W₂C ending in W₂C, W₂C at 1.5 Å, which ranks 0.31 J/m² behind: electron barrier −0.21 eV, hole barrier 2.73 eV, dipole +0.02 eV and work of separation 2.42 J/m², with a bare work function of 4.36 eV for W₂C and C–Zn nearest across (its joined cell's furthest atom, of O, moved 0.56 Å; less sure, for charge in r²SCAN's own bands and a negative barrier)", "another pair of endings ties with the first, in this ranking or in the potential's alone, so its values could have come first"], "bonding": "shortest distance across 1.97 Å (C–Zn, the film's atom first); contacts within 1.17 times their covalent radii and 0.7 Å of both atoms' shortest: C–Zn 4.0 per nm² at 1.97–2.12 Å, W–O 9.9 per nm² at 1.99–2.32 Å, W–Zn 5.9 per nm² at 2.70–2.97 Å", "structure": {"cell_A": [[0.0, 5.202, 0.0], [-9.696, 0.0, 0.0], [0.0, 0.0, 46.08]], "symbols": "Zn O Zn O Zn O Zn O Zn O Zn O Zn O Zn O Zn O Zn O Zn O Zn O Zn O Zn O Zn O Zn O Zn O Zn O Zn O Zn O Zn O Zn O Zn O Zn O Zn O Zn O Zn O Zn O Zn O Zn O Zn O Zn O Zn O Zn O Zn O Zn O Zn O Zn O Zn O Zn O Zn O Zn O Zn O Zn O Zn O Zn O Zn O Zn O C W W W W C C W W W W C C W W W W C C W W W W C C W W W W C C W W W W C C W W W W C C W W W W C", "substrate_atoms": 96, "positions_from_the_learned_potential_A": [[-4.86, 5.03, 6.97], [-4.85, 3.22, 6.64], [-3.23, 2.61, 7.44], [-3.24, 0.64, 7.57], [-3.23, 5.19, 9.47], [-3.23, 3.23, 9.4], [-4.85, 2.62, 10.32], [-4.85, 0.64, 10.35], [-4.85, 0.0, 12.2], [-4.85, 3.23, 12.2], [-3.23, 2.6, 13.14], [-3.23, 0.63, 13.14], [-3.23, 0.0, 15.0], [-3.23, 3.23, 15.0], [-4.85, 2.6, 15.94], [-4.85, 0.63, 15.94], [-4.85, 0.0, 17.8], [-4.85, 3.23, 17.8], [-3.23, 2.6, 18.73], [-3.23, 0.63, 18.73], [-3.23, 0.0, 20.6], [-3.23, 3.23, 20.6], [-4.85, 2.6, 21.53], [-4.85, 0.63, 21.53], [-4.86, 5.18, 23.37], [-4.83, 3.2, 23.42], [-6.49, 2.62, 24.27], [-6.45, 0.65, 24.34], [-3.18, 4.99, 26.11], [-3.1, 3.02, 26.15], [-4.83, 2.7, 26.93], [-4.8, 0.17, 27.38], [-1.62, 5.03, 6.97], [-1.62, 3.22, 6.64], [-0.0, 2.61, 7.44], [-0.01, 0.64, 7.57], [-0.0, 5.19, 9.47], [-0.0, 3.23, 9.4], [-1.62, 2.62, 10.32], [-1.62, 0.64, 10.35], [-1.62, 0.0, 12.2], [-1.62, 3.23, 12.2], [-0.0, 2.6, 13.14], [-0.0, 0.63, 13.14], [-0.0, 0.0, 15.0], [-0.0, 3.23, 15.0], [-1.62, 2.6, 15.94], [-1.62, 0.63, 15.94], [-1.62, 0.0, 17.8], [-1.62, 3.23, 17.8], [-0.0, 2.6, 18.73], [-0.0, 0.63, 18.73], [-0.0, 0.0, 20.6], [-0.0, 3.23, 20.6], [-1.62, 2.6, 21.53], [-1.62, 0.63, 21.53], [-1.6, 5.19, 23.37], [-1.6, 3.22, 23.4], [-3.19, 2.51, 24.24], [-3.24, 0.54, 24.36], [-0.03, 0.07, 26.24], [-9.67, 3.32, 26.15], [-1.51, 2.49, 27.24], [-1.85, 0.45, 27.44], [-8.09, 5.03, 6.97], [-8.08, 3.22, 6.64], [-6.47, 2.61, 7.44], [-6.47, 0.64, 7.57], [-6.47, 5.19, 9.47], [-6.47, 3.23, 9.4], [-8.08, 2.62, 10.32], [-8.08, 0.64, 10.35], [-8.08, 0.0, 12.2], [-8.08, 3.23, 12.2], [-6.46, 2.6, 13.14], [-6.46, 0.63, 13.14], [-6.46, 0.0, 15.0], [-6.46, 3.23, 15.0], [-8.08, 2.6, 15.94], [-8.08, 0.63, 15.94], [-8.08, 0.0, 17.8], [-8.08, 3.23, 17.8], [-6.46, 2.6, 18.73], [-6.46, 0.63, 18.73], [-6.46, 0.0, 20.6], [-6.46, 3.23, 20.6], [-8.08, 2.6, 21.53], [-8.08, 0.63, 21.53], [-8.11, 0.04, 23.4], [-8.09, 3.27, 23.38], [-9.67, 2.64, 24.33], [-0.04, 0.66, 24.39], [-6.48, 0.1, 26.19], [-6.47, 3.3, 26.12], [-8.05, 3.1, 27.37], [-8.07, 0.96, 27.0], [-4.72, 0.07, 39.44], [-3.73, 3.57, 39.15], [-5.71, 1.76, 39.15], [-3.51, 0.95, 37.85], [-5.93, 4.38, 37.85], [-2.3, 2.67, 37.87], [-2.3, 0.07, 36.36], [-5.9, 1.8, 36.35], [-3.53, 3.54, 36.35], [-5.97, 4.39, 34.87], [-3.47, 0.95, 34.87], [-4.72, 2.67, 34.84], [-4.72, 0.07, 33.4], [-3.48, 3.55, 33.38], [-5.96, 1.79, 33.37], [-3.55, 0.94, 31.86], [-5.91, 4.39, 31.9], [-2.3, 2.67, 31.91], [-2.29, 0.07, 30.38], [-5.89, 1.77, 30.43], [-3.52, 3.52, 30.42], [-5.73, 4.4, 29.1], [-3.6, 0.93, 29.0], [-4.7, 2.63, 28.89], [-9.57, 0.07, 39.44], [-8.58, 3.57, 39.15], [-0.86, 1.76, 39.15], [-8.36, 0.95, 37.85], [-1.08, 4.38, 37.85], [-7.15, 2.67, 37.87], [-7.15, 0.07, 36.36], [-1.06, 1.8, 36.35], [-8.38, 3.54, 36.35], [-1.12, 4.39, 34.87], [-8.32, 0.95, 34.87], [-9.57, 2.67, 34.84], [-9.56, 0.06, 33.4], [-8.33, 3.54, 33.35], [-1.11, 1.78, 33.38], [-8.36, 0.92, 31.9], [-1.05, 4.4, 31.88], [-7.16, 2.66, 31.87], [-7.16, 0.05, 30.38], [-1.04, 1.78, 30.5], [-8.31, 3.46, 30.27], [-0.9, 4.39, 29.08], [-8.5, 0.82, 28.96], [-0.01, 2.55, 28.85]], "relaxed_positions_A": [[-4.86, 5.03, 6.97], [-4.85, 3.22, 6.64], [-3.23, 2.61, 7.44], [-3.24, 0.64, 7.57], [-3.23, 5.19, 9.47], [-3.23, 3.23, 9.4], [-4.85, 2.62, 10.32], [-4.85, 0.64, 10.35], [-4.85, 0.0, 12.2], [-4.85, 3.23, 12.2], [-3.23, 2.6, 13.14], [-3.23, 0.63, 13.14], [-3.23, 0.0, 15.0], [-3.23, 3.23, 15.0], [-4.85, 2.6, 15.94], [-4.85, 0.63, 15.94], [-4.85, 0.0, 17.8], [-4.85, 3.23, 17.8], [-3.23, 2.6, 18.73], [-3.23, 0.63, 18.73], [-3.23, 0.0, 20.6], [-3.23, 3.23, 20.6], [-4.85, 2.6, 21.53], [-4.85, 0.63, 21.53], [-4.84, 5.18, 23.37], [-4.79, 3.21, 23.39], [-6.47, 2.64, 24.26], [-6.43, 0.67, 24.31], [-3.18, 5.02, 26.12], [-3.05, 3.06, 26.13], [-4.79, 2.77, 26.95], [-4.82, 0.17, 27.43], [-1.62, 5.03, 6.97], [-1.62, 3.22, 6.64], [-0.0, 2.61, 7.44], [-0.01, 0.64, 7.57], [-0.0, 5.19, 9.47], [-0.0, 3.23, 9.4], [-1.62, 2.62, 10.32], [-1.62, 0.64, 10.35], [-1.62, 0.0, 12.2], [-1.62, 3.23, 12.2], [0.0, 2.6, 13.14], [0.0, 0.63, 13.14], [0.0, 0.0, 15.0], [0.0, 3.23, 15.0], [-1.62, 2.6, 15.94], [-1.62, 0.63, 15.94], [-1.62, 0.0, 17.8], [-1.62, 3.23, 17.8], [0.0, 2.6, 18.73], [0.0, 0.63, 18.73], [0.0, 0.0, 20.6], [0.0, 3.23, 20.6], [-1.62, 2.6, 21.53], [-1.62, 0.63, 21.53], [-1.55, 5.19, 23.4], [-1.55, 3.21, 23.39], [-3.16, 2.53, 24.24], [-3.21, 0.55, 24.35], [0.1, 0.05, 26.39], [-9.52, 3.31, 26.12], [-1.41, 2.55, 27.17], [-2.2, 0.61, 27.6], [-8.09, 5.03, 6.97], [-8.08, 3.22, 6.64], [-6.47, 2.61, 7.44], [-6.47, 0.64, 7.57], [-6.47, 5.19, 9.47], [-6.47, 3.23, 9.4], [-8.08, 2.62, 10.32], [-8.08, 0.64, 10.35], [-8.08, 0.0, 12.2], [-8.08, 3.23, 12.2], [-6.46, 2.6, 13.14], [-6.46, 0.63, 13.14], [-6.46, 0.0, 15.0], [-6.46, 3.23, 15.0], [-8.08, 2.6, 15.94], [-8.08, 0.63, 15.94], [-8.08, 0.0, 17.8], [-8.08, 3.23, 17.8], [-6.46, 2.6, 18.73], [-6.46, 0.63, 18.73], [-6.46, 0.0, 20.6], [-6.46, 3.23, 20.6], [-8.08, 2.6, 21.53], [-8.08, 0.63, 21.53], [-8.1, 0.04, 23.43], [-8.06, 3.27, 23.35], [-9.63, 2.61, 24.34], [-0.01, 0.63, 24.48], [-6.42, 0.15, 26.18], [-6.37, 3.37, 26.05], [-7.9, 3.17, 27.39], [-7.89, 1.1, 27.04], [-4.79, 0.08, 39.49], [-3.8, 3.58, 39.2], [-5.78, 1.77, 39.19], [-3.58, 0.96, 37.9], [-6.0, 4.39, 37.89], [-2.37, 2.68, 37.92], [-2.37, 0.08, 36.41], [-5.98, 1.81, 36.4], [-3.61, 3.55, 36.4], [-6.04, 4.4, 34.91], [-3.54, 0.96, 34.92], [-4.79, 2.68, 34.88], [-4.79, 0.08, 33.44], [-3.56, 3.56, 33.41], [-6.0, 1.81, 33.39], [-3.61, 0.96, 31.9], [-6.0, 4.39, 31.92], [-2.37, 2.68, 31.95], [-2.34, 0.1, 30.4], [-6.01, 1.8, 30.48], [-3.6, 3.55, 30.46], [-5.8, 4.43, 29.12], [-3.64, 0.96, 29.02], [-4.78, 2.64, 28.92], [-9.64, 0.08, 39.49], [-8.65, 3.58, 39.2], [-0.94, 1.77, 39.19], [-8.43, 0.96, 37.9], [-1.15, 4.39, 37.89], [-7.22, 2.68, 37.92], [-7.22, 0.08, 36.41], [-1.13, 1.81, 36.4], [-8.45, 3.55, 36.4], [-1.19, 4.4, 34.91], [-8.39, 0.96, 34.92], [-9.64, 2.68, 34.88], [-9.63, 0.07, 33.44], [-8.41, 3.57, 33.43], [-1.17, 1.78, 33.43], [-8.45, 0.95, 31.89], [-1.13, 4.4, 31.87], [-7.27, 2.69, 31.92], [-7.26, 0.09, 30.35], [-1.08, 1.81, 30.56], [-8.31, 3.45, 30.22], [-0.99, 4.45, 29.04], [-8.59, 0.85, 28.9], [-0.12, 2.59, 28.85]], "largest_force_eV_per_A": 0.064}, "notes_on_the_results": {"warnings": ["The Fermi level has reached r²SCAN's own conduction band, whose carriers hold it back, so the barriers are less sure. The edges are read just behind the relaxed atoms.", "A negative barrier's size isn't reliable, since the edges were corrected after the charge had settled, and the k-mesh misses the band's extremum. It means that there is little or no barrier, and that the other is about the gap."]}, "run_times": ["structure search with the learned potential PET-MAD and D3 (144 atoms): 307 s on 16 vCPUs (AMD EPYC).", "r²SCAN+rVV10 potentials and edges of a bulk crystal in our DFT code (4 atoms): 4 s on 16 vCPUs (AMD EPYC).", "HSE06 band edges of a bulk crystal in our DFT code (4 atoms): 13 s on 16 vCPUs (Intel Xeon).", "r²SCAN+rVV10 relaxation of a slab in our DFT code, 5 runs (48 to 144 atoms): 53 to 554 s each on 16 vCPUs (Intel Xeon).", "r²SCAN+rVV10 single point of a slab in our DFT code, 5 runs (48 to 144 atoms): 47 to 410 s each on 16 vCPUs (Intel Xeon)."]}